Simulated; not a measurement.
{"formula": "Au3ScO6", "space_group": "P-1", "property": "effective masses", "method": {"name": "r²SCAN without spin–orbit coupling or phonons, as the bare bands' conductivity masses, averaged over each edge's carriers at 300 K", "program": "The DFT code and BoltzTraP2 26.3.1", "known_error": "We have no test on the edges of a gap that may lie between d levels, whose masses depend strongly on the functional."}, "notes": ["A carrier's mass is the harmonic mean over directions.", "The distance to the next band is the least at one k-point, among the states within 0.1 eV of the edge.", "Spin–orbit coupling on its heavy atoms can change the masses markedly.", "Coordinates of k are in the reciprocal axes of the conventional cell.", "The remaining notes are on the crystal's structure and ground state.", "In our tests on compounds of Rh, Ir, Pd, Pt or Au with oxygen or a halogen, the gap in r²SCAN was typically 30 to 50% narrower than HSE06's, which may itself be too wide."], "caution": "Some of these results are doubtful; see the notes after them.", "structure": {"cell": {"a": 4.367, "b": 5.727, "c": 5.832, "alpha": 67.9, "beta": 87.1, "gamma": 90.82}, "sites": [["Au", "1a", 0, 0, 0], ["Au", "1e", 0.5, 0.5, 0], ["Au", "1f", 0.5, 0, 0.5], ["Sc", "1g", 0, 0.5, 0.5], ["O", "2i", 0.1793, 0.1435, 0.6517], ["O", "2i", 0.2393, 0.6884, 0.154], ["O", "2i", 0.3172, 0.6549, 0.6745]], "relaxed_in": "r²SCAN", "starting_structure": "a guess, made by putting other elements into another crystal's structure, and relaxing or resizing it with learned potentials"}, "values": {"electron_mass_mₑ": 2.2, "electron_masses_by_direction_mₑ": {"at 7° from [1−10]": 0.98, "at 7° from the normal to the ab plane": 3.4, "at 14° from [110]": 24}, "electron_density_of_states_mass_mₑ": 6.0, "effective_density_of_conduction_states_at_300_K_per_cm3": 3.6e+20, "conduction_bottom_at": "near k = (0.12, 0.11, 0.32)", "distance_to_the_next_conduction_band_eV": 0.18, "hole_mass_mₑ": 2.1, "hole_masses_by_direction_mₑ": {"at 6° from [1−1−1]": 1.7, "at 16° from [01−1]": 1.9, "at 22° from a": 3.4}, "hole_density_of_states_mass_mₑ": 2.2, "effective_density_of_valence_states_at_300_K_per_cm3": 8.1e+19, "valence_top_at": "zone-boundary point k = (0.5, 0.5, 0.5)", "distance_to_the_next_valence_band_eV": 0.4}, "ground_state": {"method": "r²SCAN", "program": "dft", "energy_above_hull_meV_per_atom": 0, "magnetic_order": "none"}, "notes_on_the_results": {"notes": ["The gap of these bands, 1.28 eV, is well under HSE06's with spin–orbit coupling, 2.52, so their edges may be other states than the real ones, or have other shapes."]}, "run_times": {"this_property": ["r²SCAN single point with band energies, 5 runs (10 atoms, 72 k-points): from 8 s (bands at 211 k-points) to 13 s (bands at 320 k-points) on 16 vCPUs (AMD EPYC), summing to 49 s.", "r²SCAN single point with band energies (10 atoms, 72 k-points, bands at 1 k-point): 11 s on 4 vCPUs (AMD EPYC).", "BoltzTraP2, band interpolation and Boltzmann transport (10 atoms, 4 bands, 729 irreducible k-points): 16 s on 4 vCPUs (Intel Xeon).", "Together these used 15 vCPU-minutes."]}}